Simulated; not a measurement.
{"formula": "SeAtBr", "space_group": "P1", "property": "orbital make-up of the electronic states", "method": {"name": "r²SCAN+rVV10, with Löwdin's projections of the states", "program": "our DFT code", "known_error": "In our tests on 61 crystals, our DFT code and VASP agreed within 0.05 eV on a centre and 1 point on a share nine times in ten, but another choice of orbitals often changes a share by 10 to 60% of itself, and typically moves a centre by 0.1 eV, or by 0.3 for an early metal's d and 0.7 for a metal's p."}, "notes": ["Our DFT code projects the states on free atoms' orbitals, made orthogonal by Löwdin's method, and our own script averages over energy, so counts and shares are approximate.", "A shell's centre is the mean energy of the middle 80% of its filled states, over all its element's atoms, and its marks are the means around their 10% and 90% points. Its count includes its share of the bonds, so a formally empty shell has one too.", "Energies are from the valence-band top, and states are counted down to −17 eV. A shell may have gaps between its marks, so its centre is a mean and needn't be a level. Weight in a distant band can pull a mark far out, and the centre too.", "The shares of the highest filled and the lowest empty state are means over any states that are degenerate with them. Those within 0.3 eV can differ, since a flatter band nearby can outweigh that state.", "The rest of the states lies in shells that aren't named, such as most elements' outer s, or in no orbital, as between the atoms.", "These states are calculated without spin–orbit coupling, which would split At 6p, Br 4p and Se 4p.", "The remaining notes are on the crystal's structure and ground state.", "Nearly all the compounds of At from which the hull is built are copies of like elements' compounds, so a missing competing phase is likelier than usual.", "Spin–orbit coupling, left out unless a result names it, is strong in At. In our r²SCAN tests it raised four astatides' formation energies by 0.2 eV per At atom, lowered KAtF₄'s by as much, and narrowed the astatides' gaps by up to 0.9 eV."], "caution": "The crystal's structure or ground state is in some doubt; see the notes after the results.", "values": {"filled_shells": {"Se 4p": {"electrons_per_atom": 3.9, "centre_eV": -3.64, "lower_mark_eV": null, "upper_mark_eV": -0.7}, "At 6p": {"electrons_per_atom": 4.8, "centre_eV": -1.93, "lower_mark_eV": -4.9, "upper_mark_eV": -0.6}, "Br 4p": {"electrons_per_atom": 5.3, "centre_eV": -2.64, "lower_mark_eV": -4.9, "upper_mark_eV": -1.1}}, "shares_within_0.3_eV_of_the_valence_band_top_percent": {"Se 4p": 42, "At 6p": 39, "Br 4p": 18, "the rest": 1}, "shares_within_0.3_eV_of_the_conduction_band_bottom_percent": {"At 6p": 43, "Se 4p": 27, "Br 4p": 20, "the rest": 10}, "shares_of_the_highest_filled_state_percent": {"At 6p": 42, "Se 4p": 41, "Br 4p": 16, "the rest": 1}, "shares_of_the_lowest_empty_state_percent": {"At 6p": 43, "Se 4p": 27, "Br 4p": 19, "the rest": 11}}, "structure": {"cell": {"a": 5.858, "b": 6.588, "c": 6.033, "alpha": 86.41, "beta": 87.2, "gamma": 88.41}, "sites": [["Se", "1a", 0, 0, 0], ["Se", "1a", 0.1335, 0.3192, 0.0863], ["At", "1a", 0.2375, 0.5382, 0.6991], ["At", "1a", 0.7477, 0.5367, 0.194], ["Br", "1a", 0.3647, 0.82, 0.3157], ["Br", "1a", 0.7221, 0.0922, 0.742]], "relaxed_in": "r²SCAN+rVV10", "starting_structure": "a guess, made by putting other elements into another crystal's structure, with its cell estimated from like compounds, by learned potentials and a fit to DFT's volumes"}, "ground_state": {"method": "r²SCAN+rVV10", "program": "our DFT code", "energy_above_hull_meV_per_atom": 39, "magnetic_order": "none"}, "notes_on_the_results": {"notes": ["Part of Se 4p lies far down, among the s bands, which pull its lower mark down to −7.7 eV, so that isn't given as a value.", "The remaining notes are on the crystal's structure and ground state.", "The crystal's relaxation moved far from the starting structure.", "At its size, the gap in r²SCAN+rVV10 is typically 20 to 40% too narrow, by our tests, and can be under half the real one."]}, "run_times": {"this_property": ["Our DFT code, r²SCAN+rVV10 single point with density of states (6 atoms, 5×5×5 k-mesh, 810-point k-mesh for the density of states): 30 s on 16 vCPUs (AMD EPYC)."]}}